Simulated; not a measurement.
{"reaction": "HfI4 + SiF(OH)(OSiH3)2 → Hf(OSiF(OSiH3)2)I3 + HI", "site": "SiF(OH)(OSiH3)2 stands for a silanol beside a fluoride. The surface is silica.", "what": "Exchange. It breaks Hf–I and H–O, and makes Hf–O and H–I.", "about": "In area-selective deposition, unwanted growth often starts at a few sites or flaws of the surface that should stay bare. This is one first reaction at such a site, of a precursor, a fragment of one, an inhibitor, a co-reactant or a by-product. The second reactant is a small molecule that stands for one site of a surface, and its other groups only cap the bonds that would go on into the solid. It's free in the gas, so it lacks the solid's stiffness, crowding and neighbouring sites, and a cap that bends round and binds can set a value or a trend. Each molecule is taken as a monomer, though some dimerise, as many of Al's do. The entropies and rates are those of two free molecules, so they don't give a chance of sticking to a surface. The reaction was listed by rule, so the same pair may react faster in another way, and its molecules may never have been made. A complex may be held by a cap, and needn't be the lowest. Formulas show which atoms were joined at the start, and no multiple bonds.", "method": {"program": "PySCF 2.15.1, in Gaussian basis sets with density fitting. Elements beyond Kr have scalar-relativistic core potentials, and lighter ones no relativity.", "search": "The learned potential OrbMol-v2 searched each molecule's shapes, conformers and spins. It sought the path from random guesses with the bonds half made, and by drawing the free molecules together, and followed each saddle down on both sides. Isomers of one complex are taken to interconvert freely.", "structures": "The lowest few forms of each molecule and the lowest path's saddles were relaxed in ωB97X-D3(BJ), in def2-TZVP with def2-SVP on C and H. So were that path's intermediates, and the reactants' complex and the deepest one where the potential binds them by over 34 kJ/mol, in one whole spin. That functional also gave the harmonic vibrations (by finite differences), the dipoles, the Mayer bond orders and the Hirshfeld charges, whose free atoms are spherical, spin-restricted Hartree–Fock ones.", "energies": "Single points on those structures in def2-TZVPD, with no counterpoise correction. ωB97M-V is the main method, and each molecule has the spin that is lowest in it. Open shells are unrestricted, and so is a singlet saddle, pair's complex or molecule with a partly filled d shell, where ωB97X-D3(BJ) finds that lower. Those states were tested for stability only in that functional, from which the others start. The d⁰ molecules of Cr, Ru and Os were tested too, unless a doubt says otherwise, but are taken as open shells only where all four functionals prefer that by 8 kJ/mol or more, since exact exchange favours it. Other singlet molecules are restricted and untested. r²SCAN has no exact exchange, and usually puts barriers too low. Spin–orbit coupling is left out, but for the levels of free O, OH and halogen atoms, which are from separate first-order PBE0 runs in our DFT code.", "thermal_terms": "Ideal gases at 1 bar, of rigid rotors with unscaled harmonic vibrations, each in one conformer. The entropy of modes under about 100 cm⁻¹ is damped by Grimme's formula. All the methods share these terms.", "rates": "Transition-state theory from the free reactants over each saddle, with Eckart's tunnelling. That is in series with their meeting, as hard spheres 5 Å across, and with the products' parting, by detailed balance with such a meeting (or for a single product, with its falling apart at kT/h). They're forward rates, in the limit of high pressure, with any complex in a steady state. An error of 10 kJ/mol changes one eightfold at 300 °C. The shared entropies' error can be tenfold too, and isn't in the spread."}, "known_errors": ["Against measurements on small molecules, ωB97M-V missed three of our five marks. Its reaction enthalpies are off by 7 kJ/mol on average (8%) in 27 cases with no transition metal, which passed, and by 20 (24%) in 14 with one, which missed. Its 16 rates of abstraction are off threefold on average, which passed. Its 12 other rates are off twentyfold, and their changes between like cases by 106%, which missed. The worst are its only two of transition metals: Ti(NMe2)4 with NH3 is ten million times too slow, for no known reason, and Fe(CO)4 with H2, which changes spin, 20,000 times too fast. Its 20 activation energies are off by 7 kJ/mol (42%), which missed. In that order CCSD(T), which lacks that Ti case, is off by 6%, 16%, elevenfold, eightfold and 21%. Four more cases have no calculated rate. Nearly all the rates are of silanes and germanes, and none is of Mo, W, Ru, Rh or Ir, nor of an exchange between centres, a silylation, an addition to an oxo or a transfer of O.", "In 47 random cases with a rate, most of them small, a separate search from other random starts gave one over ten times higher in 1 (2%), by 300,000 times, and over ten times lower in 2.", "DFT refines only the potential's lowest saddle for a stage, unless that fails. ", "No site's model was checked against a measurement on a surface. So a small difference between two sites may be chance."], "molecules": {"HfI4": {"spin": "singlet", "reacting_bonds": ["Hf–I 2.64 Å, order 1.26"], "charges_e": ["Hf +0.39"], "dipole_D": 0.0, "symmetry_number": 12}, "SiF(OH)(OSiH3)2": {"spin": "singlet", "reacting_bonds": ["H–O 0.96 Å, order 0.93"], "dipole_D": 1.27, "symmetry_number": 1}, "Hf(OSiF(OSiH3)2)I3": {"spin": "singlet", "reacting_bonds": ["Hf–O 1.90 Å, order 1.10"], "charges_e": ["Hf +0.54"], "dipole_D": 1.39, "symmetry_number": 1}, "HI": {"spin": "singlet", "reacting_bonds": ["H–I 1.61 Å, order 0.99"], "dipole_D": 0.51, "symmetry_number": 1}}, "reaction_enthalpy_at_298_K_kJ_mol": {"ωB97M-V": -38.5, "PW6B95-D3(BJ)": -35.4, "PBE0-D3(BJ)": -26.7, "r²SCAN-D4": -27.6, "range": "11.8 kJ/mol, 37% of their mean size", "signs": "agree"}, "of_which_zero_point_kJ_mol": -10.0, "reaction_entropy_at_298_K_J_mol_K": -47.9, "ωB97M-V_reaction_free_energy_at_1_bar_kJ_mol": {"100 °C": -20.7, "200 °C": -16.0, "300 °C": -11.5, "400 °C": -7.1}, "paths": [{"whole_spin": "singlet", "tries": 224, "path": "The lowest found. A lower one may exist.", "stages": [{"imaginary_mode_cm-1": "758i", "enthalpy_over_the_free_reactants_at_298_K_kJ_mol": {"ωB97M-V": -8.8, "PW6B95-D3(BJ)": -13.3, "PBE0-D3(BJ)": -6.0, "r²SCAN-D4": -1.1, "range": "12.2 kJ/mol, of values near zero", "signs": "too near zero to tell"}, "of_which_zero_point_kJ_mol": -8.6, "entropy_at_298_K_J_mol_K": -221.1, "parting": ["Hf–I 3.01 Å, order 0.54", "H–O 1.46 Å, order 0.18"], "forming": ["Hf–O 2.12 Å, order 0.65", "H–I 1.74 Å, order 0.71"], "other_bonds_between_the_two": ["Hf–O 2.35 Å, order 0.28"], "charge_on_the_first_reactants_atoms_e": 0.07, "structure_Å": "Hf 0.00 0.00 0.00; I -0.44 -1.99 1.75; I -0.06 1.85 -2.37; I -0.27 2.14 1.62; I 2.63 -0.29 -0.30; O -0.76 -1.04 -1.69; H -0.43 0.15 -2.46; Si -2.35 -1.03 -1.42; F -3.15 -0.41 -2.63; O -2.34 0.08 -0.19; Si -3.53 0.68 0.86; H -3.61 2.14 0.66; H -4.78 0.02 0.42; H -3.17 0.31 2.24; O -3.04 -2.41 -1.01; Si -2.77 -3.97 -0.52; H -3.13 -4.09 0.91; H -1.36 -4.33 -0.75; H -3.67 -4.82 -1.34"}], "lowest_complexes_found": [{"what": "the reactants' complex", "enthalpy_over_the_free_reactants_at_298_K_kJ_mol": {"ωB97M-V": -69.8, "PW6B95-D3(BJ)": -73.0, "PBE0-D3(BJ)": -64.7, "r²SCAN-D4": -54.0, "range": "19.0 kJ/mol, 29% of their mean size", "signs": "agree"}, "entropy_at_298_K_J_mol_K": -198.6, "parting": ["Hf–I 2.71 Å, order 1.04", "H–O 0.97 Å, order 0.87"], "forming": ["Hf–O 2.31 Å, order 0.33", "H–I 2.72 Å, order 0.05"], "charge_on_the_first_reactants_atoms_e": -0.05}]}], "rates": {"°C": [100, 200, 300, 400], "log10_rate_constant_cm3_per_molecule_and_s": {"ωB97M-V": [-16.7, -16.8, -16.7, -16.7], "PW6B95-D3(BJ)": [-16.1, -16.3, -16.3, -16.4], "PBE0-D3(BJ)": [-17.1, -17.1, -17.0, -16.9], "r²SCAN-D4": [-17.8, -17.6, -17.4, -17.3], "range": [1.7, 1.3, 1.1, 0.9]}, "ωB97M-V_log10_chance_per_collision": [-7.0, -7.1, -7.1, -7.1], "ωB97M-V_limited_at_300_°C_by": "a saddle", "ωB97M-V_tunnelling_factor_at_the_highest_saddle": [1.0, 1.0, 1.0, 1.0]}, "doubts": ["Some of these results are doubtful; see the notes after them."], "notes_on_the_results": {"doubts": ["The highest saddle is also held by another of the model's groups (Hf–O 2.35 Å, order 0.28). Unless that is a neighbouring group of the site itself, a surface may not offer it, so the saddle may lie too low."]}, "run_times": ["search over shapes, conformers and spins, with the learned potential OrbMol-v2, 4 runs (2 to 17 atoms): 7 to 101 s each on 4 vCPUs (AMD EPYC, Intel Xeon).", "ωB97X-D3(BJ) relaxations and vibrations, and single points in four functionals, in PySCF, 2 runs (5 to 14 atoms): 308 to 922 s each on 8 vCPUs (AMD EPYC).", "ωB97X-D3(BJ) relaxations and vibrations, and single points in four functionals, in PySCF (17 atoms): 5,192 s on 32 vCPUs (AMD EPYC).", "ωB97X-D3(BJ) relaxations and vibrations, and single points in four functionals, in PySCF (2 atoms): 11 s on 4 vCPUs (AMD EPYC).", "search for a reaction's path, with the learned potential OrbMol-v2, 2 runs (19 atoms): 389 to 482 s each on 16 vCPUs (AMD EPYC).", "ωB97X-D3(BJ) saddle search and vibrations, and single points in four functionals, in PySCF (19 atoms): 3,231 s on 32 vCPUs (AMD EPYC).", "ωB97X-D3(BJ) relaxation of a complex, its vibrations, and single points in four functionals, in PySCF (19 atoms): 3,856 s on 32 vCPUs (AMD EPYC)."]}